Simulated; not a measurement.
{"series": "Reactions of TiHCpCl2 in the gas: exchange at Ti–Cl", "what_changes": "the other molecule", "about": "These values are gathered from the members' own records, and the series may have further members that aren't given here. A pair of members is compared in the methods that have both. The methods disagree on it if two put it in opposite orders, each by more than any stated margin, and it's otherwise too close to tell if one is within that margin. Signs are counted likewise. A percentage is null where the mean size is within the margin. Agreement between methods doesn't show that they're right.", "quantities": [{"quantity": "the reaction's enthalpy at 298 K, in kJ/mol", "methods_and_checks": ["Single points in def2-TZVPD in PySCF, on ωB97X-D3(BJ) structures (or in a few cases ωB97X-V's) that the learned potential OrbMol-v2 proposed, with harmonic thermal terms. Each is one reaction of free molecules in the gas, which was listed by rule, and the pair may react faster in another way. Against measurements on small molecules, ωB97M-V missed three of our five marks. Its reaction enthalpies are off by 7 kJ/mol on average (8%) in 27 cases with no transition metal, which passed, and by 20 (24%) in 14 with one, which missed. Its 16 rates of abstraction are off threefold on average, which passed. Its 12 other rates are off twentyfold, and their changes between like cases by 106%, which missed. The worst are its only two of transition metals: Ti(NMe2)4 with NH3 is ten million times too slow, for no known reason, and Fe(CO)4 with H2, which changes spin, 20,000 times too fast. Its 20 activation energies are off by 7 kJ/mol (42%), which missed. In that order CCSD(T), which lacks that Ti case, is off by 6%, 16%, elevenfold, eightfold and 21%. Four more cases have no calculated rate. Nearly all the rates are of silanes and germanes, and none is of Mo, W, Ru, Rh or Ir, nor of an exchange between centres, a silylation, an addition to an oxo or a transfer of O."], "members": [{"member": "TiHCpCl2 + AlH3 → TiH2CpCl + AlH2Cl (Cp is cyclopentadienyl, C5H5)", "note": "Its own record has doubts.", "ωB97M-V": 22.9, "PW6B95-D3(BJ)": 31.0, "PBE0-D3(BJ)": 31.6, "r²SCAN-D4": 35.0}, {"member": "TiHCpCl2 + BH3 → TiH2CpCl + BH2Cl (Cp is cyclopentadienyl, C5H5)", "note": "Its own record has doubts.", "ωB97M-V": 87.1, "PW6B95-D3(BJ)": 92.7, "PBE0-D3(BJ)": 91.8, "r²SCAN-D4": 99.0}, {"member": "TiHCpCl2 + H2 → TiH2CpCl + HCl (Cp is cyclopentadienyl, C5H5)", "ωB97M-V": 173.7, "PW6B95-D3(BJ)": 184.4, "PBE0-D3(BJ)": 181.1, "r²SCAN-D4": 194.0}, {"member": "TiHCpCl2 + SiH4 → TiH2CpCl + SiH3Cl (Cp is cyclopentadienyl, C5H5)", "ωB97M-V": 99.2, "PW6B95-D3(BJ)": 108.3, "PBE0-D3(BJ)": 108.0, "r²SCAN-D4": 115.1}], "agreement": {"margin": 4.0, "all methods": {"on_each_member's_sign": {"agree": 4, "disagree": 0}, "on_each_pair's_order": {"agree": 6, "disagree": 0}}, "PW6B95-D3(BJ) against ωB97M-V": {"on_each_member's_sign": {"agree": 4, "disagree": 0}, "on_each_pair's_order": {"agree": 6, "disagree": 0}, "mean_difference": 8.38, "mean_absolute_difference_as_percent_of_the_mean_size": 8.7, "mean_absolute_difference_in_changes_between_members_as_percent_of_their_mean_size": 3.5}, "PBE0-D3(BJ) against ωB97M-V": {"on_each_member's_sign": {"agree": 4, "disagree": 0}, "on_each_pair's_order": {"agree": 6, "disagree": 0}, "mean_difference": 7.4, "mean_absolute_difference_as_percent_of_the_mean_size": 7.7, "mean_absolute_difference_in_changes_between_members_as_percent_of_their_mean_size": 2.9}, "r²SCAN-D4 against ωB97M-V": {"on_each_member's_sign": {"agree": 4, "disagree": 0}, "on_each_pair's_order": {"agree": 6, "disagree": 0}, "mean_difference": 15.1, "mean_absolute_difference_as_percent_of_the_mean_size": 15.7, "mean_absolute_difference_in_changes_between_members_as_percent_of_their_mean_size": 6.2}}}, {"quantity": "the enthalpy of the fastest path's highest saddle over the free reactants at 298 K, in kJ/mol", "methods_and_checks": ["Single points in def2-TZVPD in PySCF, on ωB97X-D3(BJ) structures (or in a few cases ωB97X-V's) that the learned potential OrbMol-v2 proposed, with harmonic thermal terms. Each is one reaction of free molecules in the gas, which was listed by rule, and the pair may react faster in another way. Against measurements on small molecules, ωB97M-V missed three of our five marks. Its reaction enthalpies are off by 7 kJ/mol on average (8%) in 27 cases with no transition metal, which passed, and by 20 (24%) in 14 with one, which missed. Its 16 rates of abstraction are off threefold on average, which passed. Its 12 other rates are off twentyfold, and their changes between like cases by 106%, which missed. The worst are its only two of transition metals: Ti(NMe2)4 with NH3 is ten million times too slow, for no known reason, and Fe(CO)4 with H2, which changes spin, 20,000 times too fast. Its 20 activation energies are off by 7 kJ/mol (42%), which missed. In that order CCSD(T), which lacks that Ti case, is off by 6%, 16%, elevenfold, eightfold and 21%. Four more cases have no calculated rate. Nearly all the rates are of silanes and germanes, and none is of Mo, W, Ru, Rh or Ir, nor of an exchange between centres, a silylation, an addition to an oxo or a transfer of O."], "members": [{"member": "TiHCpCl2 + H2 → TiH2CpCl + HCl (Cp is cyclopentadienyl, C5H5)", "ωB97M-V": 161.9, "PW6B95-D3(BJ)": 169.5, "PBE0-D3(BJ)": 162.9, "r²SCAN-D4": 176.0}, {"member": "TiHCpCl2 + SiH4 → TiH2CpCl + SiH3Cl (Cp is cyclopentadienyl, C5H5)", "ωB97M-V": 89.8, "PW6B95-D3(BJ)": 82.0, "PBE0-D3(BJ)": 75.5, "r²SCAN-D4": 83.5}], "agreement": {"margin": 4.0, "all methods": {"on_each_member's_sign": {"agree": 2, "disagree": 0}, "on_each_pair's_order": {"agree": 1, "disagree": 0}}, "PW6B95-D3(BJ) against ωB97M-V": {"on_each_member's_sign": {"agree": 2, "disagree": 0}, "on_each_pair's_order": {"agree": 1, "disagree": 0}, "mean_difference": -0.1, "mean_absolute_difference_as_percent_of_the_mean_size": 6.1, "mean_absolute_difference_in_changes_between_members_as_percent_of_their_mean_size": 21.4}, "PBE0-D3(BJ) against ωB97M-V": {"on_each_member's_sign": {"agree": 2, "disagree": 0}, "on_each_pair's_order": {"agree": 1, "disagree": 0}, "mean_difference": -6.65, "mean_absolute_difference_as_percent_of_the_mean_size": 6.1, "mean_absolute_difference_in_changes_between_members_as_percent_of_their_mean_size": 21.2}, "r²SCAN-D4 against ωB97M-V": {"on_each_member's_sign": {"agree": 2, "disagree": 0}, "on_each_pair's_order": {"agree": 1, "disagree": 0}, "mean_difference": 3.9, "mean_absolute_difference_as_percent_of_the_mean_size": 8.1, "mean_absolute_difference_in_changes_between_members_as_percent_of_their_mean_size": 28.3}}}]}